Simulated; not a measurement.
{"formula": "Ti2MnFe3", "space_group": "R-3m", "property": "magnetocrystalline anisotropy and orbital moments", "method": {"name": "r²SCAN with spin–orbit coupling, in the projected form, by second variation, summed by tetrahedra, without the spins' canting", "program": "dft", "known_error": "On 20 ferromagnetic metals in our tests, given their measured structures and orders, it had the measured easy direction for 16 and the anisotropy constant within a factor of two for 10, but another order can reverse its sign. r²SCAN has no unique form for spins that can tilt. On 60 random magnets with small cells, in the DFT code but with smearing, older PAW data and coarser k-meshes, the spin–orbit part in its multicollinear form, which we trust less, differed from the projected form's by a median of 21%, and had the other sign for 6."}, "notes": ["The anisotropy field is 2K/M, the magnetic hardness is √(K/μ₀M²), and the bound on the energy product is for a coercivity as large as that field.", "The anisotropy is for 0 K, and includes the dipolar energy. We haven't tested the orbital moments against measurements.", "The remaining notes are on the crystal's structure and ground state.", "r²SCAN can give a metal moments that are too large, or that the real one lacks, and can choose the wrong order."], "values": {"anisotropy_constant_MJ_per_m3": 0.51, "anisotropy_energy_meV_per_magnetic_atom": 0.064, "easy_axis": "c", "direction_is_clear_of_the_k_point_error": true, "anisotropy_field_T": 1.3, "magnetic_hardness_parameter": 0.81, "bound_on_the_energy_product_kJ_per_m3": 192, "spin_magnetisation_T": 0.98, "orbital_moments_μB": {"spins along c": {"Ti": -0.013, "Mn": -0.001, "Fe": 0.039}, "spins along a": {"Ti": -0.016, "Mn": 0.008, "Fe": 0.036}}}, "structure": {"cell": {"a": 4.806, "c": 12.108}, "sites": [["Ti", "6c", 0, 0, 0.3755], ["Mn", "3a", 0, 0, 0], ["Fe", "9d", 0.5, 0, 0.5]], "relaxed_in": "r²SCAN", "starting_structure": "a guess, made by putting other elements into a known structure and scaling its cell"}, "ground_state": {"method": "r²SCAN", "program": "dft", "energy_above_hull_meV_per_atom": 0, "magnetic_order": "ferrimagnetic"}, "notes_on_the_results": {"notes": ["Spin–orbit coupling is added to the collinear state by second variation. In r²SCAN the spin moments within atomic spheres are Ti −1.12, Mn 2.80, Fe 2.44 μB. The magnetic atoms are taken to be those of Mn and Fe.", "The easy axis is c. Spins at right angles to it, along a, cost 0.064 meV per magnetic atom more, so K = 0.51 MJ/m³, to within about 0.01 from the k-points and how they are summed.", "In meV per magnetic atom, the energy along a less that along c is made of +0.053 from spin–orbit coupling in second variation with smearing, +0.001 from removing the smearing and +0.009 from the dipolar fields between the atoms (without a sample's shape). Half the change in each element's spin–orbit energy is Ti −0.001, Mn −0.027, Fe +0.081. That splits what two elements cause together equally between them, and would add up to the first part if second order were exact.", "Orbital moments are means over a site's atoms, projected on orthogonalised (Löwdin) atomic orbitals, in second variation, and positive where parallel to the atom's spin.", "The dipolar part is summed over the spin density of the run without spin–orbit coupling. It leaves out each atom's field on itself, taking an atom to be all the points that lie nearest to it. With touching spheres as the atoms, it would be +0.010 meV per magnetic atom, in place of +0.009.", "In its projected form, r²SCAN sees the spin density only along the direction that is being tested, so a tilt of the spins away from that direction has no exchange field. Symmetry lets the spins cant when they lie along some of these directions. The projected form leaves out the energy of that canting, which can exceed the whole anisotropy, and reverse its sign.", "The finest k-mesh has 4,096 points. The directions' energies are summed on it by tetrahedra, which have no smearing but converge more slowly with the k-mesh. The density, the spin and orbital moments and the elements' shares have a Gaussian smearing of 0.1 eV. The PAW data and the cutoff, of 561 eV, are the defaults of the DFT code."]}, "run_times": {"this_property": ["r²SCAN single point (6 atoms, 8×8×8 k-mesh, spin-polarised): 13 s on 4 vCPUs (Intel Xeon).", "NumPy and SciPy, dipolar sum over the spin density: 2 s on 4 vCPUs (Intel Xeon).", "r²SCAN single point with force-theorem magnetic anisotropy, continued from the converged state (6 atoms, 8×8×8 k-mesh, 16×16×16 k-mesh for the non-self-consistent bands, spin-polarised): 1.8 min on 4 vCPUs (Intel Xeon).", "Together these used 8.3 vCPU-minutes."]}}